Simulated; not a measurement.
{"series": "Diffusion of Sb in place of Si, with one Si vacancy, along interfaces of CoSi2 (fluorite)", "what_changes": "the liner or cap", "about": "These values are gathered from the members' own records, and the series may have further members that aren't given here. A pair of members is compared in the methods that have both. The methods disagree on it if two put it in opposite orders, each by more than any stated margin, and it's otherwise too close to tell if one is within that margin. Signs are counted likewise. A percentage is null where the mean size is within the margin. Agreement between methods doesn't show that they're right.", "quantities": [{"quantity": "migration barrier in the easiest direction, in eV", "methods_and_checks": ["r²SCAN forms and saddles in the DFT code, from a learned potential's search, with the other methods as single points on those structures, scaled to their own lattices. They're at 0 K, with one defect in a small periodic cell. Each migration barrier counts from the lowest state in its own cell, so an interface that binds the mover can have a higher one than the crystal and still carry more. A migration barrier leaves out the cost of forming the defect. Antisites weren't sought beside a guest, while one of the host's own defects stands for any small group that was found with that atom less or more. Guests weren't tried inside the liner or cap. This sort missed its lab check, of activation energies along wires' interfaces. Differences between liners or caps were off by 0.39 eV, or 128% of their measured size. Real liners and caps are often amorphous, and ours are crystals. "], "members": [{"member": "coincidence interface of Si-terminated CoSi2(111) with Si-terminated 3C-SiC(111)", "note": "For Sb in place of Si, with one Si vacancy, at the interface: at its highest point in either direction the two sides have sheared by 0.6 Å, which one defect couldn't do to a wide interface, so that barrier may depend on the cell's width.", "r²SCAN": 2.77, "PBEsol": 2.73, "RPBE": 2.4}, {"member": "coincidence interface of Si-terminated CoSi2(111) with Ta-terminated WC-type TaN(0001)", "r²SCAN": 2.85, "PBEsol": 2.68, "RPBE": 2.65}, {"member": "coincidence interface of Si-terminated CoSi2(111) with β-Si3N4(0001)", "note": "For Sb in place of Si, with one Si vacancy, at the interface: its route along [-101] passes a form with an atom on another element's site, and such routes weren't sought systematically. This cell is only 7.5 Å wide, so its energies depend on the coverage. ", "r²SCAN": 2.65, "PBEsol": 2.49, "RPBE": 2.27}], "agreement": {"margin": 0.05, "all methods": {"on_each_member's_sign": {"agree": 3, "disagree": 0}, "on_each_pair's_order": {"agree": 2, "disagree": 0, "too_close_to_tell": 1}}, "PBEsol against r²SCAN": {"on_each_member's_sign": {"agree": 3, "disagree": 0}, "on_each_pair's_order": {"agree": 2, "disagree": 0, "too_close_to_tell": 1}, "mean_difference": -0.123, "mean_absolute_difference_as_percent_of_the_mean_size": 4.5, "mean_absolute_difference_in_changes_between_members_as_percent_of_their_mean_size": 65.0}, "RPBE against r²SCAN": {"on_each_member's_sign": {"agree": 3, "disagree": 0}, "on_each_pair's_order": {"agree": 3, "disagree": 0}, "mean_difference": -0.317, "mean_absolute_difference_as_percent_of_the_mean_size": 11.5, "mean_absolute_difference_in_changes_between_members_as_percent_of_their_mean_size": 90.0}}}, {"quantity": "segregation energy of the lowest state, in eV (negative where it's bound)", "methods_and_checks": ["r²SCAN forms and saddles in the DFT code, from a learned potential's search, with the other methods as single points on those structures, scaled to their own lattices. They're at 0 K, with one defect in a small periodic cell. Each migration barrier counts from the lowest state in its own cell, so an interface that binds the mover can have a higher one than the crystal and still carry more. A migration barrier leaves out the cost of forming the defect. Antisites weren't sought beside a guest, while one of the host's own defects stands for any small group that was found with that atom less or more. Guests weren't tried inside the liner or cap. This sort missed its lab check, of activation energies along wires' interfaces. Differences between liners or caps were off by 0.39 eV, or 128% of their measured size. Real liners and caps are often amorphous, and ours are crystals. "], "members": [{"member": "coincidence interface of Si-terminated CoSi2(111) with Si-terminated 3C-SiC(111)", "note": "For Sb in place of Si, with one Si vacancy, at the interface: at its highest point in either direction the two sides have sheared by 0.6 Å, which one defect couldn't do to a wide interface, so that barrier may depend on the cell's width.", "r²SCAN": -1.15, "PBEsol": -1.1, "RPBE": -1.03}, {"member": "coincidence interface of Si-terminated CoSi2(111) with Ta-terminated WC-type TaN(0001)", "r²SCAN": -1.78, "PBEsol": -1.84, "RPBE": -1.92}, {"member": "coincidence interface of Si-terminated CoSi2(111) with β-Si3N4(0001)", "note": "For Sb in place of Si, with one Si vacancy, at the interface: its route along [-101] passes a form with an atom on another element's site, and such routes weren't sought systematically. This cell is only 7.5 Å wide, so its energies depend on the coverage. ", "r²SCAN": -1.01, "PBEsol": -0.87, "RPBE": -0.87}], "agreement": {"margin": 0.05, "all methods": {"on_each_member's_sign": {"agree": 3, "disagree": 0}, "on_each_pair's_order": {"agree": 3, "disagree": 0}}, "PBEsol against r²SCAN": {"on_each_member's_sign": {"agree": 3, "disagree": 0}, "on_each_pair's_order": {"agree": 3, "disagree": 0}, "mean_difference": 0.0433, "mean_absolute_difference_as_percent_of_the_mean_size": 6.3, "mean_absolute_difference_in_changes_between_members_as_percent_of_their_mean_size": 26.0}, "RPBE against r²SCAN": {"on_each_member's_sign": {"agree": 3, "disagree": 0}, "on_each_pair's_order": {"agree": 3, "disagree": 0}, "mean_difference": 0.04, "mean_absolute_difference_as_percent_of_the_mean_size": 10.2, "mean_absolute_difference_in_changes_between_members_as_percent_of_their_mean_size": 36.4}}}, {"quantity": "migration barrier in the easiest direction less the perfect crystal's, in eV", "methods_and_checks": ["r²SCAN forms and saddles in the DFT code, from a learned potential's search, with the other methods as single points on those structures, scaled to their own lattices. They're at 0 K, with one defect in a small periodic cell. Each migration barrier counts from the lowest state in its own cell, so an interface that binds the mover can have a higher one than the crystal and still carry more. A migration barrier leaves out the cost of forming the defect. Antisites weren't sought beside a guest, while one of the host's own defects stands for any small group that was found with that atom less or more. Guests weren't tried inside the liner or cap. This sort missed its lab check, of activation energies along wires' interfaces. Differences between liners or caps were off by 0.39 eV, or 128% of their measured size. Real liners and caps are often amorphous, and ours are crystals. "], "members": [{"member": "coincidence interface of Si-terminated CoSi2(111) with Si-terminated 3C-SiC(111)", "note": "For Sb in place of Si, with one Si vacancy, at the interface: at its highest point in either direction the two sides have sheared by 0.6 Å, which one defect couldn't do to a wide interface, so that barrier may depend on the cell's width.", "r²SCAN": 1.16, "PBEsol": 1.3, "RPBE": 1.04}, {"member": "coincidence interface of Si-terminated CoSi2(111) with Ta-terminated WC-type TaN(0001)", "r²SCAN": 1.24, "PBEsol": 1.24, "RPBE": 1.29}, {"member": "coincidence interface of Si-terminated CoSi2(111) with β-Si3N4(0001)", "note": "For Sb in place of Si, with one Si vacancy, at the interface: its route along [-101] passes a form with an atom on another element's site, and such routes weren't sought systematically. This cell is only 7.5 Å wide, so its energies depend on the coverage. ", "r²SCAN": 1.03, "PBEsol": 1.06, "RPBE": 0.91}], "agreement": {"margin": 0.05, "all methods": {"on_each_member's_sign": {"agree": 3, "disagree": 0}, "on_each_pair's_order": {"agree": 2, "disagree": 1}}, "PBEsol against r²SCAN": {"on_each_member's_sign": {"agree": 3, "disagree": 0}, "on_each_pair's_order": {"agree": 2, "disagree": 1}, "mean_difference": 0.0567, "mean_absolute_difference_as_percent_of_the_mean_size": 5.0, "mean_absolute_difference_in_changes_between_members_as_percent_of_their_mean_size": 66.7}, "RPBE against r²SCAN": {"on_each_member's_sign": {"agree": 3, "disagree": 0}, "on_each_pair's_order": {"agree": 3, "disagree": 0}, "mean_difference": -0.0633, "mean_absolute_difference_as_percent_of_the_mean_size": 8.5, "mean_absolute_difference_in_changes_between_members_as_percent_of_their_mean_size": 81.0}}}, {"quantity": "activation energy of that mover's dilute flux in the easiest direction less the perfect crystal's, in eV (with the segregation energy counted)", "methods_and_checks": ["r²SCAN forms and saddles in the DFT code, from a learned potential's search, with the other methods as single points on those structures, scaled to their own lattices. They're at 0 K, with one defect in a small periodic cell. Each migration barrier counts from the lowest state in its own cell, so an interface that binds the mover can have a higher one than the crystal and still carry more. A migration barrier leaves out the cost of forming the defect. Antisites weren't sought beside a guest, while one of the host's own defects stands for any small group that was found with that atom less or more. Guests weren't tried inside the liner or cap. This sort missed its lab check, of activation energies along wires' interfaces. Differences between liners or caps were off by 0.39 eV, or 128% of their measured size. Real liners and caps are often amorphous, and ours are crystals. "], "members": [{"member": "coincidence interface of Si-terminated CoSi2(111) with Si-terminated 3C-SiC(111)", "note": "For Sb in place of Si, with one Si vacancy, at the interface: at its highest point in either direction the two sides have sheared by 0.6 Å, which one defect couldn't do to a wide interface, so that barrier may depend on the cell's width.", "r²SCAN": 0.01, "PBEsol": 0.2, "RPBE": 0.01}, {"member": "coincidence interface of Si-terminated CoSi2(111) with Ta-terminated WC-type TaN(0001)", "r²SCAN": -0.54, "PBEsol": -0.59, "RPBE": -0.64}, {"member": "coincidence interface of Si-terminated CoSi2(111) with β-Si3N4(0001)", "note": "For Sb in place of Si, with one Si vacancy, at the interface: its route along [-101] passes a form with an atom on another element's site, and such routes weren't sought systematically. This cell is only 7.5 Å wide, so its energies depend on the coverage. ", "r²SCAN": 0.02, "PBEsol": 0.18, "RPBE": 0.04}], "agreement": {"margin": 0.05, "all methods": {"on_each_member's_sign": {"agree": 1, "disagree": 0, "too_close_to_tell": 2}, "on_each_pair's_order": {"agree": 2, "disagree": 0, "too_close_to_tell": 1}}, "PBEsol against r²SCAN": {"on_each_member's_sign": {"agree": 1, "disagree": 0, "too_close_to_tell": 2}, "on_each_pair's_order": {"agree": 2, "disagree": 0, "too_close_to_tell": 1}, "mean_difference": 0.1, "mean_absolute_difference_as_percent_of_the_mean_size": 70.2, "mean_absolute_difference_in_changes_between_members_as_percent_of_their_mean_size": 42.9}, "RPBE against r²SCAN": {"on_each_member's_sign": {"agree": 1, "disagree": 0, "too_close_to_tell": 2}, "on_each_pair's_order": {"agree": 2, "disagree": 0, "too_close_to_tell": 1}, "mean_difference": -0.0267, "mean_absolute_difference_as_percent_of_the_mean_size": 21.1, "mean_absolute_difference_in_changes_between_members_as_percent_of_their_mean_size": 21.4}}}]}